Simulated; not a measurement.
{"series": "Thermal ALD from Ru(chd)(CO)3 and O3", "what_changes": "the film or its face", "about": "These values are gathered from the members' own records, and the series may have further members that aren't given here. A pair of members is compared in the methods that have both. The methods disagree on it if two put it in opposite orders, each by more than any stated margin, and it's otherwise too close to tell if one is within that margin. Signs are counted likewise. A percentage is null where the mean size is within the margin. Agreement between methods doesn't show that they're right.", "quantities": [{"quantity": "the lowest temperature at which the film grows, limited or not, in K", "methods_and_checks": ["Our own mean-field simulations of thermal ALD on one face of the film, every 25 °C from 50 to 650 °C, with rate constants from plane-wave DFT: rev-vdW-DF2's structures and vibrations, and each functional's single points. Doses are 10 Pa of the precursor for 2 s and 100 Pa of each co-reactant for 10 s. optB88-vdW is close kin to rev-vdW-DF2, and RPBE has no dispersion, which can give a molecule a false barrier to landing. The model has only the film's own surface and buries free carbon only where a quantity says so, so it can miss the decomposition that ends a real window. It assumes that by-products never return, so that an uphill cycle can run, that a dose of Si or B limits itself, and that just one layer of a compound film can react in a cycle, and mixes freely. It also assumes that H and a co-reactant's own species don't crowd the precursor's, though in DFT's layers they do. Many windows rest on that, so a note gives rev-vdW-DF2's value with shared crowding where it differs. Each cycle has its own list of steps, whose choice can change a carbon-bearing precursor's growth hundreds of times, and decide whether there is any. A full layer can jam, since a step's products need their whole size in it, which can give a false lack of growth. Growth can be very sensitive to those sizes: making one residue 7% smaller cut one cycle's a hundredfold, and giving fragments that differ only in H their own sizes, in place of one, moved some onsets by over 200 K, in several functionals alike. Growth counts as the film's where it's near its composition, the precursor doesn't go on depositing with its residues, and no one foreign solid stays favoured, with over one atom a nm² of its foreign elements on the face, through all the doses (in unlimited growth, the precursor's) of the last cycle, or of most of the last ones where they swing. One usually is after some dose, so a real film may be impure. Growth doesn't count as self-limited where a longer dose of the precursor, or of a co-reactant with Al or Zn, was found to raise the deposit steeply, to several layers. All four functionals put every checked deposition from a halide, a carbonyl or RuO4 too far uphill, by about half of its enthalpy's mean size, so a lack of growth, or etching, may be false even where they agree. This model missed our pass mark against published processes (70% of each outcome right, and temperatures within 50 K, better than guessing their median and 75% in order). So did an earlier version, whose cases guided its changes. It ran at its own doses, on flat faces, and is fitted to no case, but wasn't built blind to any. Growth counted, self-limited or not, at any temperature that the paper tried, unless one foreign solid stayed favoured. The figures are rev-vdW-DF2's. Its new cases are too few for a pass. Of 6 processes that grew the metal, it grew it in 3, but all of those are just old cases with one more dose. In 6 that grew an oxide or a nitride, it grew no metal, but nothing else either. For 7 precursors, its temperatures of decomposition were a mean 219 K from the published ones (42% of the absolute temperature; +162 K with its sign), or 120 K (23%; +40 K) if their carbon can become graphite, against 85 K for guessing their median. Many of the published ones are only upper bounds, and one is disputed. On the old cases, which are no test of the changes, it grew the metal in 19 of the 24 that did (RPBE in 4, and rev-vdW-DF2 in 2 if every adsorbate crowds every other), and wrongly in 3 of the 11 that didn't. It was off by 78 K (16%; +58 K) in 18 lowest reported temperatures of growth, against 47 K for guessing, and by 267 K (50%; +255 K) in 8 of decomposition, or 126 K (24%; +37 K) with graphite, against 86 K. Temperatures outside 50 to 650 °C count as those ends, and without graphite 9 of the 15 precursors didn't decompose below 650 °C. Most of the processes that grew the metal burn the ligands of Ru, Rh or Ir, and none confirms the model's growth from a chloride, or of a silicide or an aluminide. The model also missed our pass mark on published processes for Co, Cu, Ni, Pt, W and four nitrides, with no silicide or aluminide among them. They were listed beforehand, but the model was then changed after runs on closely related cycles, and a few weren't calculated. In rev-vdW-DF2 it grew the metal in 13 of 15 that did (7 if every adsorbate crowds every other, and 4 in RPBE), though two of those were only a Cu precursor's own decomposition. The count stayed at 13 until more of nitrogen's steps were added, which made it 14, but that came after these results had been seen, so the gain is no test. It grew the metal in just 2 of 12 more that had been set aside as poorer tests. It grew a conducting nitride in 2 of 10 that did, and only from 450 °C. Of 28 that gave an oxide, another nitride or nothing, it wrongly grew the conductor in 11 (4 with that crowding), and nothing in 14. With O₂ or O₃ as the only co-reactant, all 12 processes of Co, Cu, Ni and W really gave oxides, but it gave the metal in 7. It was off by a mean 122 K (23% of the absolute temperature; +89 K with its sign) in 11 lowest reported temperatures of growth, most of all on the nitrides, against 79 K for guessing their median. In 11 temperatures of decomposition, many only bounds and none on Cu or Ni, it was off by 264 K (51%; +264 K), or 135 K (26%; +84 K) with graphite, against 66 K. Those figures count as 650 °C the 2 that didn't grow below that, and the 7 that didn't decompose (1 with graphite)."], "members": [{"member": "Ru(0001)", "note": "Perhaps lower in rev-vdW-DF2. With shared crowding, none. How much of it would form wasn't calculated. At 75 °C rev-vdW-DF2 favours solid RuO2 after O3, by 0.95 eV an atom. The model keeps such atoms on top, for another dose to remove, so a real film may be less pure, or that solid. The precursor's carbon has no sink in the model's main runs, so any that stays shuts the face, and limits the growth by assumption. A lack of deposition by the precursor alone, or a window's upper end, is therefore no sign that it's stable. In the other limit, if its carbon can also become graphite with no barrier, which may be too easy, the precursor alone first goes on depositing at 100 °C in rev-vdW-DF2. Only bare C atoms and chains become graphite, so any other fragments can jam the face, and delay that by over 100 K."}, {"member": "Ru(10-11)", "note": "Perhaps lower in rev-vdW-DF2 and optB88-vdW. With shared crowding, none. At 75 °C rev-vdW-DF2 favours solid C after Ru(chd)(CO)3, by 0.17 eV an atom; and RuO2 after O3, by 0.89 eV an atom. The model keeps such atoms on top, for another dose to remove, so a real film may be less pure, or that solid. As the precursor lands, a ligand already lets go of much of its hold on the metal, so its binding includes that, and its first barriers aren't those of the whole molecule. Whether a search finds such a form is partly chance, and can make similar precursors' binding differ by over 2 eV. The precursor's carbon has no sink in the model's main runs, so any that stays shuts the face, and limits the growth by assumption. A lack of deposition by the precursor alone, or a window's upper end, is therefore no sign that it's stable. In the other limit, if its carbon can also become graphite with no barrier, which may be too easy, the precursor alone first goes on depositing at 75 °C in rev-vdW-DF2. Only bare C atoms and chains become graphite, so any other fragments can jam the face, and delay that by over 100 K. RuO3 leaves as fast as its vapour pressure in the model allows at 650 °C in r²SCAN+rVV10. That rate is an upper bound, and the pressure can be several powers of ten off, so any etching, onset or end of growth there is unsure. Near or below the simulated amounts of O*, DFT's layers rebuild the face or react, so their saturation is unsure, and a real face may go on reacting.", "RPBE": 348.0}, {"member": "Ru(10-15)", "note": "None up to 923 K in optB88-vdW. Perhaps lower in rev-vdW-DF2 and RPBE. With shared crowding, none. How much of it would form wasn't calculated. At 50 °C rev-vdW-DF2 favours solid C after Ru(chd)(CO)3, by 0.05 eV an atom; and RuO2 after O3, by 0.89 eV an atom. The model keeps such atoms on top, for another dose to remove, so a real film may be less pure, or that solid. In the model all sites are alike, and each fragment and top has the best place that was found, so on this face every site can act as the step's edge, and the terraces have no paths of their own. As the precursor lands, a ligand already lets go of much of its hold on the metal, so its binding includes that, and its first barriers aren't those of the whole molecule. Whether a search finds such a form is partly chance, and can make similar precursors' binding differ by over 2 eV. The precursor's carbon has no sink in the model's main runs, so any that stays shuts the face, and limits the growth by assumption. A lack of deposition by the precursor alone, or a window's upper end, is therefore no sign that it's stable. In the other limit, if its carbon can also become graphite with no barrier, which may be too easy, the precursor alone first goes on depositing at 50 °C in rev-vdW-DF2. Only bare C atoms and chains become graphite, so any other fragments can jam the face, and delay that by over 100 K. RuO2 or RuO3 leaves as fast as its vapour pressure in the model allows at 550 to 650 °C in rev-vdW-DF2; 600 to 650 °C in r²SCAN+rVV10; 525 to 650 °C in optB88-vdW; 400 to 600 °C in RPBE. That rate is an upper bound, and the pressure can be several powers of ten off, so any etching, onset or end of growth there is unsure. Near or below the simulated amounts of O*, DFT's layers rebuild the face or react, so their saturation is unsure, and a real face may go on reacting.", "r²SCAN+rVV10": 348.0}]}, {"quantity": "the lowest temperature at which the precursor by itself goes on depositing its metal, or a carbide, nitride, oxide or phosphide of it, in K", "methods_and_checks": ["Our own mean-field simulations of thermal ALD on one face of the film, every 25 °C from 50 to 650 °C, with rate constants from plane-wave DFT: rev-vdW-DF2's structures and vibrations, and each functional's single points. Doses are 10 Pa of the precursor for 2 s and 100 Pa of each co-reactant for 10 s. optB88-vdW is close kin to rev-vdW-DF2, and RPBE has no dispersion, which can give a molecule a false barrier to landing. The model has only the film's own surface and buries free carbon only where a quantity says so, so it can miss the decomposition that ends a real window. It assumes that by-products never return, so that an uphill cycle can run, that a dose of Si or B limits itself, and that just one layer of a compound film can react in a cycle, and mixes freely. It also assumes that H and a co-reactant's own species don't crowd the precursor's, though in DFT's layers they do. Many windows rest on that, so a note gives rev-vdW-DF2's value with shared crowding where it differs. Each cycle has its own list of steps, whose choice can change a carbon-bearing precursor's growth hundreds of times, and decide whether there is any. A full layer can jam, since a step's products need their whole size in it, which can give a false lack of growth. Growth can be very sensitive to those sizes: making one residue 7% smaller cut one cycle's a hundredfold, and giving fragments that differ only in H their own sizes, in place of one, moved some onsets by over 200 K, in several functionals alike. Growth counts as the film's where it's near its composition, the precursor doesn't go on depositing with its residues, and no one foreign solid stays favoured, with over one atom a nm² of its foreign elements on the face, through all the doses (in unlimited growth, the precursor's) of the last cycle, or of most of the last ones where they swing. One usually is after some dose, so a real film may be impure. Growth doesn't count as self-limited where a longer dose of the precursor, or of a co-reactant with Al or Zn, was found to raise the deposit steeply, to several layers. All four functionals put every checked deposition from a halide, a carbonyl or RuO4 too far uphill, by about half of its enthalpy's mean size, so a lack of growth, or etching, may be false even where they agree. This model missed our pass mark against published processes (70% of each outcome right, and temperatures within 50 K, better than guessing their median and 75% in order). So did an earlier version, whose cases guided its changes. It ran at its own doses, on flat faces, and is fitted to no case, but wasn't built blind to any. Growth counted, self-limited or not, at any temperature that the paper tried, unless one foreign solid stayed favoured. The figures are rev-vdW-DF2's. Its new cases are too few for a pass. Of 6 processes that grew the metal, it grew it in 3, but all of those are just old cases with one more dose. In 6 that grew an oxide or a nitride, it grew no metal, but nothing else either. For 7 precursors, its temperatures of decomposition were a mean 219 K from the published ones (42% of the absolute temperature; +162 K with its sign), or 120 K (23%; +40 K) if their carbon can become graphite, against 85 K for guessing their median. Many of the published ones are only upper bounds, and one is disputed. On the old cases, which are no test of the changes, it grew the metal in 19 of the 24 that did (RPBE in 4, and rev-vdW-DF2 in 2 if every adsorbate crowds every other), and wrongly in 3 of the 11 that didn't. It was off by 78 K (16%; +58 K) in 18 lowest reported temperatures of growth, against 47 K for guessing, and by 267 K (50%; +255 K) in 8 of decomposition, or 126 K (24%; +37 K) with graphite, against 86 K. Temperatures outside 50 to 650 °C count as those ends, and without graphite 9 of the 15 precursors didn't decompose below 650 °C. Most of the processes that grew the metal burn the ligands of Ru, Rh or Ir, and none confirms the model's growth from a chloride, or of a silicide or an aluminide. The model also missed our pass mark on published processes for Co, Cu, Ni, Pt, W and four nitrides, with no silicide or aluminide among them. They were listed beforehand, but the model was then changed after runs on closely related cycles, and a few weren't calculated. In rev-vdW-DF2 it grew the metal in 13 of 15 that did (7 if every adsorbate crowds every other, and 4 in RPBE), though two of those were only a Cu precursor's own decomposition. The count stayed at 13 until more of nitrogen's steps were added, which made it 14, but that came after these results had been seen, so the gain is no test. It grew the metal in just 2 of 12 more that had been set aside as poorer tests. It grew a conducting nitride in 2 of 10 that did, and only from 450 °C. Of 28 that gave an oxide, another nitride or nothing, it wrongly grew the conductor in 11 (4 with that crowding), and nothing in 14. With O₂ or O₃ as the only co-reactant, all 12 processes of Co, Cu, Ni and W really gave oxides, but it gave the metal in 7. It was off by a mean 122 K (23% of the absolute temperature; +89 K with its sign) in 11 lowest reported temperatures of growth, most of all on the nitrides, against 79 K for guessing their median. In 11 temperatures of decomposition, many only bounds and none on Cu or Ni, it was off by 264 K (51%; +264 K), or 135 K (26%; +84 K) with graphite, against 66 K. Those figures count as 650 °C the 2 that didn't grow below that, and the 7 that didn't decompose (1 with graphite)."], "members": [{"member": "Ru(0001)", "note": "The precursor's carbon has no sink in the model's main runs, so any that stays shuts the face, and limits the growth by assumption. A lack of deposition by the precursor alone, or a window's upper end, is therefore no sign that it's stable. In the other limit, if its carbon can also become graphite with no barrier, which may be too easy, the precursor alone first goes on depositing at 100 °C in rev-vdW-DF2. Only bare C atoms and chains become graphite, so any other fragments can jam the face, and delay that by over 100 K.", "optB88-vdW": 348.0}, {"member": "Ru(10-11)", "note": "Perhaps lower in RPBE. As the precursor lands, a ligand already lets go of much of its hold on the metal, so its binding includes that, and its first barriers aren't those of the whole molecule. Whether a search finds such a form is partly chance, and can make similar precursors' binding differ by over 2 eV. The precursor's carbon has no sink in the model's main runs, so any that stays shuts the face, and limits the growth by assumption. A lack of deposition by the precursor alone, or a window's upper end, is therefore no sign that it's stable. In the other limit, if its carbon can also become graphite with no barrier, which may be too easy, the precursor alone first goes on depositing at 75 °C in rev-vdW-DF2. Only bare C atoms and chains become graphite, so any other fragments can jam the face, and delay that by over 100 K. Near or below the simulated amounts of O*, DFT's layers rebuild the face or react, so their saturation is unsure, and a real face may go on reacting.", "rev-vdW-DF2": 348.0, "optB88-vdW": 348.0}, {"member": "Ru(10-15)", "note": "Perhaps lower in rev-vdW-DF2, optB88-vdW and RPBE. In the model all sites are alike, and each fragment and top has the best place that was found, so on this face every site can act as the step's edge, and the terraces have no paths of their own. As the precursor lands, a ligand already lets go of much of its hold on the metal, so its binding includes that, and its first barriers aren't those of the whole molecule. Whether a search finds such a form is partly chance, and can make similar precursors' binding differ by over 2 eV. The precursor's carbon has no sink in the model's main runs, so any that stays shuts the face, and limits the growth by assumption. A lack of deposition by the precursor alone, or a window's upper end, is therefore no sign that it's stable. In the other limit, if its carbon can also become graphite with no barrier, which may be too easy, the precursor alone first goes on depositing at 50 °C in rev-vdW-DF2. Only bare C atoms and chains become graphite, so any other fragments can jam the face, and delay that by over 100 K. Near or below the simulated amounts of O*, DFT's layers rebuild the face or react, so their saturation is unsure, and a real face may go on reacting.", "r²SCAN+rVV10": 348.0}]}, {"quantity": "the lowest temperature at which one dose of the precursor by itself leaves a C atom a nm² in broken ligands, in K", "methods_and_checks": ["Our own mean-field simulations of thermal ALD on one face of the film, every 25 °C from 50 to 650 °C, with rate constants from plane-wave DFT: rev-vdW-DF2's structures and vibrations, and each functional's single points. Doses are 10 Pa of the precursor for 2 s and 100 Pa of each co-reactant for 10 s. optB88-vdW is close kin to rev-vdW-DF2, and RPBE has no dispersion, which can give a molecule a false barrier to landing. The model has only the film's own surface and buries free carbon only where a quantity says so, so it can miss the decomposition that ends a real window. It assumes that by-products never return, so that an uphill cycle can run, that a dose of Si or B limits itself, and that just one layer of a compound film can react in a cycle, and mixes freely. It also assumes that H and a co-reactant's own species don't crowd the precursor's, though in DFT's layers they do. Many windows rest on that, so a note gives rev-vdW-DF2's value with shared crowding where it differs. Each cycle has its own list of steps, whose choice can change a carbon-bearing precursor's growth hundreds of times, and decide whether there is any. A full layer can jam, since a step's products need their whole size in it, which can give a false lack of growth. Growth can be very sensitive to those sizes: making one residue 7% smaller cut one cycle's a hundredfold, and giving fragments that differ only in H their own sizes, in place of one, moved some onsets by over 200 K, in several functionals alike. Growth counts as the film's where it's near its composition, the precursor doesn't go on depositing with its residues, and no one foreign solid stays favoured, with over one atom a nm² of its foreign elements on the face, through all the doses (in unlimited growth, the precursor's) of the last cycle, or of most of the last ones where they swing. One usually is after some dose, so a real film may be impure. Growth doesn't count as self-limited where a longer dose of the precursor, or of a co-reactant with Al or Zn, was found to raise the deposit steeply, to several layers. All four functionals put every checked deposition from a halide, a carbonyl or RuO4 too far uphill, by about half of its enthalpy's mean size, so a lack of growth, or etching, may be false even where they agree. This model missed our pass mark against published processes (70% of each outcome right, and temperatures within 50 K, better than guessing their median and 75% in order). So did an earlier version, whose cases guided its changes. It ran at its own doses, on flat faces, and is fitted to no case, but wasn't built blind to any. Growth counted, self-limited or not, at any temperature that the paper tried, unless one foreign solid stayed favoured. The figures are rev-vdW-DF2's. Its new cases are too few for a pass. Of 6 processes that grew the metal, it grew it in 3, but all of those are just old cases with one more dose. In 6 that grew an oxide or a nitride, it grew no metal, but nothing else either. For 7 precursors, its temperatures of decomposition were a mean 219 K from the published ones (42% of the absolute temperature; +162 K with its sign), or 120 K (23%; +40 K) if their carbon can become graphite, against 85 K for guessing their median. Many of the published ones are only upper bounds, and one is disputed. On the old cases, which are no test of the changes, it grew the metal in 19 of the 24 that did (RPBE in 4, and rev-vdW-DF2 in 2 if every adsorbate crowds every other), and wrongly in 3 of the 11 that didn't. It was off by 78 K (16%; +58 K) in 18 lowest reported temperatures of growth, against 47 K for guessing, and by 267 K (50%; +255 K) in 8 of decomposition, or 126 K (24%; +37 K) with graphite, against 86 K. Temperatures outside 50 to 650 °C count as those ends, and without graphite 9 of the 15 precursors didn't decompose below 650 °C. Most of the processes that grew the metal burn the ligands of Ru, Rh or Ir, and none confirms the model's growth from a chloride, or of a silicide or an aluminide. The model also missed our pass mark on published processes for Co, Cu, Ni, Pt, W and four nitrides, with no silicide or aluminide among them. They were listed beforehand, but the model was then changed after runs on closely related cycles, and a few weren't calculated. In rev-vdW-DF2 it grew the metal in 13 of 15 that did (7 if every adsorbate crowds every other, and 4 in RPBE), though two of those were only a Cu precursor's own decomposition. The count stayed at 13 until more of nitrogen's steps were added, which made it 14, but that came after these results had been seen, so the gain is no test. It grew the metal in just 2 of 12 more that had been set aside as poorer tests. It grew a conducting nitride in 2 of 10 that did, and only from 450 °C. Of 28 that gave an oxide, another nitride or nothing, it wrongly grew the conductor in 11 (4 with that crowding), and nothing in 14. With O₂ or O₃ as the only co-reactant, all 12 processes of Co, Cu, Ni and W really gave oxides, but it gave the metal in 7. It was off by a mean 122 K (23% of the absolute temperature; +89 K with its sign) in 11 lowest reported temperatures of growth, most of all on the nitrides, against 79 K for guessing their median. In 11 temperatures of decomposition, many only bounds and none on Cu or Ni, it was off by 264 K (51%; +264 K), or 135 K (26%; +84 K) with graphite, against 66 K. Those figures count as 650 °C the 2 that didn't grow below that, and the 7 that didn't decompose (1 with graphite)."], "members": [{"member": "Ru(0001)", "note": "With shared crowding, 623 K. The precursor's carbon has no sink in the model's main runs, so any that stays shuts the face, and limits the growth by assumption. A lack of deposition by the precursor alone, or a window's upper end, is therefore no sign that it's stable. In the other limit, if its carbon can also become graphite with no barrier, which may be too easy, the precursor alone first goes on depositing at 100 °C in rev-vdW-DF2. Only bare C atoms and chains become graphite, so any other fragments can jam the face, and delay that by over 100 K.", "rev-vdW-DF2": 598.0, "r²SCAN+rVV10": 623.0, "optB88-vdW": 573.0}, {"member": "Ru(10-11)", "note": "As the precursor lands, a ligand already lets go of much of its hold on the metal, so its binding includes that, and its first barriers aren't those of the whole molecule. Whether a search finds such a form is partly chance, and can make similar precursors' binding differ by over 2 eV. The precursor's carbon has no sink in the model's main runs, so any that stays shuts the face, and limits the growth by assumption. A lack of deposition by the precursor alone, or a window's upper end, is therefore no sign that it's stable. In the other limit, if its carbon can also become graphite with no barrier, which may be too easy, the precursor alone first goes on depositing at 75 °C in rev-vdW-DF2. Only bare C atoms and chains become graphite, so any other fragments can jam the face, and delay that by over 100 K. Near or below the simulated amounts of O*, DFT's layers rebuild the face or react, so their saturation is unsure, and a real face may go on reacting.", "rev-vdW-DF2": 598.0, "r²SCAN+rVV10": 623.0, "optB88-vdW": 623.0, "RPBE": 548.0}, {"member": "Ru(10-15)", "note": "In the model all sites are alike, and each fragment and top has the best place that was found, so on this face every site can act as the step's edge, and the terraces have no paths of their own. As the precursor lands, a ligand already lets go of much of its hold on the metal, so its binding includes that, and its first barriers aren't those of the whole molecule. Whether a search finds such a form is partly chance, and can make similar precursors' binding differ by over 2 eV. The precursor's carbon has no sink in the model's main runs, so any that stays shuts the face, and limits the growth by assumption. A lack of deposition by the precursor alone, or a window's upper end, is therefore no sign that it's stable. In the other limit, if its carbon can also become graphite with no barrier, which may be too easy, the precursor alone first goes on depositing at 50 °C in rev-vdW-DF2. Only bare C atoms and chains become graphite, so any other fragments can jam the face, and delay that by over 100 K. Near or below the simulated amounts of O*, DFT's layers rebuild the face or react, so their saturation is unsure, and a real face may go on reacting.", "rev-vdW-DF2": 348.0}]}, {"quantity": "the lowest temperature at which the precursor by itself goes on depositing if its carbon can also become graphite with no barrier, in K", "methods_and_checks": ["Our own mean-field simulations of thermal ALD on one face of the film, every 25 °C from 50 to 650 °C, with rate constants from plane-wave DFT: rev-vdW-DF2's structures and vibrations, and each functional's single points. Doses are 10 Pa of the precursor for 2 s and 100 Pa of each co-reactant for 10 s. optB88-vdW is close kin to rev-vdW-DF2, and RPBE has no dispersion, which can give a molecule a false barrier to landing. The model has only the film's own surface and buries free carbon only where a quantity says so, so it can miss the decomposition that ends a real window. It assumes that by-products never return, so that an uphill cycle can run, that a dose of Si or B limits itself, and that just one layer of a compound film can react in a cycle, and mixes freely. It also assumes that H and a co-reactant's own species don't crowd the precursor's, though in DFT's layers they do. Many windows rest on that, so a note gives rev-vdW-DF2's value with shared crowding where it differs. Each cycle has its own list of steps, whose choice can change a carbon-bearing precursor's growth hundreds of times, and decide whether there is any. A full layer can jam, since a step's products need their whole size in it, which can give a false lack of growth. Growth can be very sensitive to those sizes: making one residue 7% smaller cut one cycle's a hundredfold, and giving fragments that differ only in H their own sizes, in place of one, moved some onsets by over 200 K, in several functionals alike. Growth counts as the film's where it's near its composition, the precursor doesn't go on depositing with its residues, and no one foreign solid stays favoured, with over one atom a nm² of its foreign elements on the face, through all the doses (in unlimited growth, the precursor's) of the last cycle, or of most of the last ones where they swing. One usually is after some dose, so a real film may be impure. Growth doesn't count as self-limited where a longer dose of the precursor, or of a co-reactant with Al or Zn, was found to raise the deposit steeply, to several layers. All four functionals put every checked deposition from a halide, a carbonyl or RuO4 too far uphill, by about half of its enthalpy's mean size, so a lack of growth, or etching, may be false even where they agree. This model missed our pass mark against published processes (70% of each outcome right, and temperatures within 50 K, better than guessing their median and 75% in order). So did an earlier version, whose cases guided its changes. It ran at its own doses, on flat faces, and is fitted to no case, but wasn't built blind to any. Growth counted, self-limited or not, at any temperature that the paper tried, unless one foreign solid stayed favoured. The figures are rev-vdW-DF2's. Its new cases are too few for a pass. Of 6 processes that grew the metal, it grew it in 3, but all of those are just old cases with one more dose. In 6 that grew an oxide or a nitride, it grew no metal, but nothing else either. For 7 precursors, its temperatures of decomposition were a mean 219 K from the published ones (42% of the absolute temperature; +162 K with its sign), or 120 K (23%; +40 K) if their carbon can become graphite, against 85 K for guessing their median. Many of the published ones are only upper bounds, and one is disputed. On the old cases, which are no test of the changes, it grew the metal in 19 of the 24 that did (RPBE in 4, and rev-vdW-DF2 in 2 if every adsorbate crowds every other), and wrongly in 3 of the 11 that didn't. It was off by 78 K (16%; +58 K) in 18 lowest reported temperatures of growth, against 47 K for guessing, and by 267 K (50%; +255 K) in 8 of decomposition, or 126 K (24%; +37 K) with graphite, against 86 K. Temperatures outside 50 to 650 °C count as those ends, and without graphite 9 of the 15 precursors didn't decompose below 650 °C. Most of the processes that grew the metal burn the ligands of Ru, Rh or Ir, and none confirms the model's growth from a chloride, or of a silicide or an aluminide. The model also missed our pass mark on published processes for Co, Cu, Ni, Pt, W and four nitrides, with no silicide or aluminide among them. They were listed beforehand, but the model was then changed after runs on closely related cycles, and a few weren't calculated. In rev-vdW-DF2 it grew the metal in 13 of 15 that did (7 if every adsorbate crowds every other, and 4 in RPBE), though two of those were only a Cu precursor's own decomposition. The count stayed at 13 until more of nitrogen's steps were added, which made it 14, but that came after these results had been seen, so the gain is no test. It grew the metal in just 2 of 12 more that had been set aside as poorer tests. It grew a conducting nitride in 2 of 10 that did, and only from 450 °C. Of 28 that gave an oxide, another nitride or nothing, it wrongly grew the conductor in 11 (4 with that crowding), and nothing in 14. With O₂ or O₃ as the only co-reactant, all 12 processes of Co, Cu, Ni and W really gave oxides, but it gave the metal in 7. It was off by a mean 122 K (23% of the absolute temperature; +89 K with its sign) in 11 lowest reported temperatures of growth, most of all on the nitrides, against 79 K for guessing their median. In 11 temperatures of decomposition, many only bounds and none on Cu or Ni, it was off by 264 K (51%; +264 K), or 135 K (26%; +84 K) with graphite, against 66 K. Those figures count as 650 °C the 2 that didn't grow below that, and the 7 that didn't decompose (1 with graphite)."], "members": [{"member": "Ru(0001)", "note": "The precursor's carbon has no sink in the model's main runs, so any that stays shuts the face, and limits the growth by assumption. A lack of deposition by the precursor alone, or a window's upper end, is therefore no sign that it's stable. In the other limit, if its carbon can also become graphite with no barrier, which may be too easy, the precursor alone first goes on depositing at 100 °C in rev-vdW-DF2. Only bare C atoms and chains become graphite, so any other fragments can jam the face, and delay that by over 100 K.", "optB88-vdW": 348.0}, {"member": "Ru(10-11)", "note": "Perhaps lower in RPBE. As the precursor lands, a ligand already lets go of much of its hold on the metal, so its binding includes that, and its first barriers aren't those of the whole molecule. Whether a search finds such a form is partly chance, and can make similar precursors' binding differ by over 2 eV. The precursor's carbon has no sink in the model's main runs, so any that stays shuts the face, and limits the growth by assumption. A lack of deposition by the precursor alone, or a window's upper end, is therefore no sign that it's stable. In the other limit, if its carbon can also become graphite with no barrier, which may be too easy, the precursor alone first goes on depositing at 75 °C in rev-vdW-DF2. Only bare C atoms and chains become graphite, so any other fragments can jam the face, and delay that by over 100 K. Near or below the simulated amounts of O*, DFT's layers rebuild the face or react, so their saturation is unsure, and a real face may go on reacting.", "rev-vdW-DF2": 348.0, "optB88-vdW": 348.0}, {"member": "Ru(10-15)", "note": "Perhaps lower in rev-vdW-DF2, optB88-vdW and RPBE. In the model all sites are alike, and each fragment and top has the best place that was found, so on this face every site can act as the step's edge, and the terraces have no paths of their own. As the precursor lands, a ligand already lets go of much of its hold on the metal, so its binding includes that, and its first barriers aren't those of the whole molecule. Whether a search finds such a form is partly chance, and can make similar precursors' binding differ by over 2 eV. The precursor's carbon has no sink in the model's main runs, so any that stays shuts the face, and limits the growth by assumption. A lack of deposition by the precursor alone, or a window's upper end, is therefore no sign that it's stable. In the other limit, if its carbon can also become graphite with no barrier, which may be too easy, the precursor alone first goes on depositing at 50 °C in rev-vdW-DF2. Only bare C atoms and chains become graphite, so any other fragments can jam the face, and delay that by over 100 K. Near or below the simulated amounts of O*, DFT's layers rebuild the face or react, so their saturation is unsure, and a real face may go on reacting.", "r²SCAN+rVV10": 348.0}]}, {"quantity": "the width of the film's window of self-limited growth up to 400 °C, in K (25 for each temperature in it)", "methods_and_checks": ["Our own mean-field simulations of thermal ALD on one face of the film, every 25 °C from 50 to 650 °C, with rate constants from plane-wave DFT: rev-vdW-DF2's structures and vibrations, and each functional's single points. Doses are 10 Pa of the precursor for 2 s and 100 Pa of each co-reactant for 10 s. optB88-vdW is close kin to rev-vdW-DF2, and RPBE has no dispersion, which can give a molecule a false barrier to landing. The model has only the film's own surface and buries free carbon only where a quantity says so, so it can miss the decomposition that ends a real window. It assumes that by-products never return, so that an uphill cycle can run, that a dose of Si or B limits itself, and that just one layer of a compound film can react in a cycle, and mixes freely. It also assumes that H and a co-reactant's own species don't crowd the precursor's, though in DFT's layers they do. Many windows rest on that, so a note gives rev-vdW-DF2's value with shared crowding where it differs. Each cycle has its own list of steps, whose choice can change a carbon-bearing precursor's growth hundreds of times, and decide whether there is any. A full layer can jam, since a step's products need their whole size in it, which can give a false lack of growth. Growth can be very sensitive to those sizes: making one residue 7% smaller cut one cycle's a hundredfold, and giving fragments that differ only in H their own sizes, in place of one, moved some onsets by over 200 K, in several functionals alike. Growth counts as the film's where it's near its composition, the precursor doesn't go on depositing with its residues, and no one foreign solid stays favoured, with over one atom a nm² of its foreign elements on the face, through all the doses (in unlimited growth, the precursor's) of the last cycle, or of most of the last ones where they swing. One usually is after some dose, so a real film may be impure. Growth doesn't count as self-limited where a longer dose of the precursor, or of a co-reactant with Al or Zn, was found to raise the deposit steeply, to several layers. All four functionals put every checked deposition from a halide, a carbonyl or RuO4 too far uphill, by about half of its enthalpy's mean size, so a lack of growth, or etching, may be false even where they agree. This model missed our pass mark against published processes (70% of each outcome right, and temperatures within 50 K, better than guessing their median and 75% in order). So did an earlier version, whose cases guided its changes. It ran at its own doses, on flat faces, and is fitted to no case, but wasn't built blind to any. Growth counted, self-limited or not, at any temperature that the paper tried, unless one foreign solid stayed favoured. The figures are rev-vdW-DF2's. Its new cases are too few for a pass. Of 6 processes that grew the metal, it grew it in 3, but all of those are just old cases with one more dose. In 6 that grew an oxide or a nitride, it grew no metal, but nothing else either. For 7 precursors, its temperatures of decomposition were a mean 219 K from the published ones (42% of the absolute temperature; +162 K with its sign), or 120 K (23%; +40 K) if their carbon can become graphite, against 85 K for guessing their median. Many of the published ones are only upper bounds, and one is disputed. On the old cases, which are no test of the changes, it grew the metal in 19 of the 24 that did (RPBE in 4, and rev-vdW-DF2 in 2 if every adsorbate crowds every other), and wrongly in 3 of the 11 that didn't. It was off by 78 K (16%; +58 K) in 18 lowest reported temperatures of growth, against 47 K for guessing, and by 267 K (50%; +255 K) in 8 of decomposition, or 126 K (24%; +37 K) with graphite, against 86 K. Temperatures outside 50 to 650 °C count as those ends, and without graphite 9 of the 15 precursors didn't decompose below 650 °C. Most of the processes that grew the metal burn the ligands of Ru, Rh or Ir, and none confirms the model's growth from a chloride, or of a silicide or an aluminide. The model also missed our pass mark on published processes for Co, Cu, Ni, Pt, W and four nitrides, with no silicide or aluminide among them. They were listed beforehand, but the model was then changed after runs on closely related cycles, and a few weren't calculated. In rev-vdW-DF2 it grew the metal in 13 of 15 that did (7 if every adsorbate crowds every other, and 4 in RPBE), though two of those were only a Cu precursor's own decomposition. The count stayed at 13 until more of nitrogen's steps were added, which made it 14, but that came after these results had been seen, so the gain is no test. It grew the metal in just 2 of 12 more that had been set aside as poorer tests. It grew a conducting nitride in 2 of 10 that did, and only from 450 °C. Of 28 that gave an oxide, another nitride or nothing, it wrongly grew the conductor in 11 (4 with that crowding), and nothing in 14. With O₂ or O₃ as the only co-reactant, all 12 processes of Co, Cu, Ni and W really gave oxides, but it gave the metal in 7. It was off by a mean 122 K (23% of the absolute temperature; +89 K with its sign) in 11 lowest reported temperatures of growth, most of all on the nitrides, against 79 K for guessing their median. In 11 temperatures of decomposition, many only bounds and none on Cu or Ni, it was off by 264 K (51%; +264 K), or 135 K (26%; +84 K) with graphite, against 66 K. Those figures count as 650 °C the 2 that didn't grow below that, and the 7 that didn't decompose (1 with graphite)."], "members": [{"member": "Ru(0001)", "note": "With shared crowding, 0 K. At 75 °C rev-vdW-DF2 favours solid RuO2 after O3, by 0.95 eV an atom. The model keeps such atoms on top, for another dose to remove, so a real film may be less pure, or that solid. The precursor's carbon has no sink in the model's main runs, so any that stays shuts the face, and limits the growth by assumption. A lack of deposition by the precursor alone, or a window's upper end, is therefore no sign that it's stable. In the other limit, if its carbon can also become graphite with no barrier, which may be too easy, the precursor alone first goes on depositing at 100 °C in rev-vdW-DF2. Only bare C atoms and chains become graphite, so any other fragments can jam the face, and delay that by over 100 K.", "RPBE": 0.0}, {"member": "Ru(10-11)", "note": "With shared crowding, 0 K. At 75 °C rev-vdW-DF2 favours solid C after Ru(chd)(CO)3, by 0.17 eV an atom; and RuO2 after O3, by 0.89 eV an atom. The model keeps such atoms on top, for another dose to remove, so a real film may be less pure, or that solid. As the precursor lands, a ligand already lets go of much of its hold on the metal, so its binding includes that, and its first barriers aren't those of the whole molecule. Whether a search finds such a form is partly chance, and can make similar precursors' binding differ by over 2 eV. The precursor's carbon has no sink in the model's main runs, so any that stays shuts the face, and limits the growth by assumption. A lack of deposition by the precursor alone, or a window's upper end, is therefore no sign that it's stable. In the other limit, if its carbon can also become graphite with no barrier, which may be too easy, the precursor alone first goes on depositing at 75 °C in rev-vdW-DF2. Only bare C atoms and chains become graphite, so any other fragments can jam the face, and delay that by over 100 K. RuO3 leaves as fast as its vapour pressure in the model allows at 650 °C in r²SCAN+rVV10. That rate is an upper bound, and the pressure can be several powers of ten off, so any etching, onset or end of growth there is unsure. Near or below the simulated amounts of O*, DFT's layers rebuild the face or react, so their saturation is unsure, and a real face may go on reacting.", "rev-vdW-DF2": 50.0, "optB88-vdW": 50.0, "RPBE": 0.0}, {"member": "Ru(10-15)", "note": "With shared crowding, 0 K. At 50 °C rev-vdW-DF2 favours solid C after Ru(chd)(CO)3, by 0.05 eV an atom; and RuO2 after O3, by 0.89 eV an atom. The model keeps such atoms on top, for another dose to remove, so a real film may be less pure, or that solid. In the model all sites are alike, and each fragment and top has the best place that was found, so on this face every site can act as the step's edge, and the terraces have no paths of their own. As the precursor lands, a ligand already lets go of much of its hold on the metal, so its binding includes that, and its first barriers aren't those of the whole molecule. Whether a search finds such a form is partly chance, and can make similar precursors' binding differ by over 2 eV. The precursor's carbon has no sink in the model's main runs, so any that stays shuts the face, and limits the growth by assumption. A lack of deposition by the precursor alone, or a window's upper end, is therefore no sign that it's stable. In the other limit, if its carbon can also become graphite with no barrier, which may be too easy, the precursor alone first goes on depositing at 50 °C in rev-vdW-DF2. Only bare C atoms and chains become graphite, so any other fragments can jam the face, and delay that by over 100 K. RuO2 or RuO3 leaves as fast as its vapour pressure in the model allows at 550 to 650 °C in rev-vdW-DF2; 600 to 650 °C in r²SCAN+rVV10; 525 to 650 °C in optB88-vdW; 400 to 600 °C in RPBE. That rate is an upper bound, and the pressure can be several powers of ten off, so any etching, onset or end of growth there is unsure. Near or below the simulated amounts of O*, DFT's layers rebuild the face or react, so their saturation is unsure, and a real face may go on reacting.", "optB88-vdW": 0.0, "RPBE": 0.0}]}]}